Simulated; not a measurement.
{"series": "Adsorption of the compounds MMe3 on amorphous Si₃N₄ with 4.3 F and 4.3 NH per nm²", "what_changes": "the central atom M", "about": "These values are gathered from the members' own records, and the series may have further members that aren't given here. A pair of members is compared in the methods that have both. The methods disagree on it if two put it in opposite orders, each by more than any stated margin, and it's otherwise too close to tell if one is within that margin. Signs are counted likewise. A percentage is null where the mean size is within the margin. Agreement between methods doesn't show that they're right.", "quantities": [{"quantity": "adsorption energy, in eV", "methods_and_checks": ["Plane-wave PAW DFT, with one adsorbate in a periodic slab's cell. A learned potential proposed the poses, r²SCAN+rVV10 relaxed the best, and the other functionals took its lowest structure, which they relaxed again on metals and left as it was elsewhere, so another form may be lower in them. Each value is for the lowest structure found in which the adsorbate stays whole, counted from the clean slab and the free adsorbate, and is negative for binding. A member that reacted in every start, or in effect in its lowest structure, is missing. Reactions weren't searched for and no barrier was calculated, so a member with no remark on a lower product may be only metastable too. Members can also differ in their cell, as each one's coverage shows, and unlike surfaces in their slab's thickness and in how fully they're ended."], "members": [{"member": "AlMe3", "note": "0.9 per nm²; Al bonded to the surface's N at 2.09 Å; counted from a metastable form of the clean slab; counted from the monomer, though its vapour can be largely dimers; its class is unchecked against measurements", "r²SCAN+rVV10": -1.07, "rev-vdW-DF2": -0.92, "RPBE-D3": -0.93, "HSE06-D3": -1.17, "ωB97M-V": -1.08}, {"member": "GaMe3", "note": "0.9 per nm²; Ga bonded to the surface's N at 2.28 Å; counted from a metastable form of the clean slab; its class is unchecked against measurements", "r²SCAN+rVV10": -0.78, "rev-vdW-DF2": -0.64, "RPBE-D3": -0.65, "HSE06-D3": -0.86, "ωB97M-V": -0.78}, {"member": "InMe3", "note": "0.9 per nm²; In partly bonded to the surface's N at 2.62 Å; counted from a metastable form of the clean slab; its class is unchecked against measurements", "r²SCAN+rVV10": -0.84, "rev-vdW-DF2": -0.66, "RPBE-D3": -0.67, "HSE06-D3": -0.9, "ωB97M-V": -0.88}], "agreement": {"margin": 0.05, "all methods": {"on_each_member's_sign": {"agree": 3, "disagree": 0}, "on_each_pair's_order": {"agree": 2, "disagree": 0, "too_close_to_tell": 1}}, "rev-vdW-DF2 against r²SCAN+rVV10": {"on_each_member's_sign": {"agree": 3, "disagree": 0}, "on_each_pair's_order": {"agree": 2, "disagree": 0, "too_close_to_tell": 1}, "mean_difference": 0.157, "mean_absolute_difference_as_percent_of_the_mean_size": 17.5, "mean_absolute_difference_in_changes_between_members_as_percent_of_their_mean_size": 13.8}, "RPBE-D3 against r²SCAN+rVV10": {"on_each_member's_sign": {"agree": 3, "disagree": 0}, "on_each_pair's_order": {"agree": 2, "disagree": 0, "too_close_to_tell": 1}, "mean_difference": 0.147, "mean_absolute_difference_as_percent_of_the_mean_size": 16.4, "mean_absolute_difference_in_changes_between_members_as_percent_of_their_mean_size": 13.8}, "HSE06-D3 against r²SCAN+rVV10": {"on_each_member's_sign": {"agree": 3, "disagree": 0}, "on_each_pair's_order": {"agree": 2, "disagree": 0, "too_close_to_tell": 1}, "mean_difference": -0.08, "mean_absolute_difference_as_percent_of_the_mean_size": 8.9, "mean_absolute_difference_in_changes_between_members_as_percent_of_their_mean_size": 13.8}, "ωB97M-V against r²SCAN+rVV10": {"on_each_member's_sign": {"agree": 3, "disagree": 0}, "on_each_pair's_order": {"agree": 3, "disagree": 0}, "mean_difference": -0.0167, "mean_absolute_difference_as_percent_of_the_mean_size": 1.9, "mean_absolute_difference_in_changes_between_members_as_percent_of_their_mean_size": 13.8}}}]}